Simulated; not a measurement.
{"formula": "CsAt2", "space_group": "I4/mmm", "property": "Bader charges", "method": {"name": "r²SCAN+rVV10, with Bader's analysis of the density", "program": "our DFT code", "known_error": "In our tests on over 100 crystals, our DFT code's and VASP's mean charges of an element differed by 0.01 e in the median, and by about 0.3 e at most, in perchlorates, where our DFT code's match a calculation with all the electrons."}, "notes": ["Sites are numbered by element in the order of the structure's list, and are given only where an element's atoms differ by 0.05 e or more.", "A Bader charge is not an oxidation state: in a salt it's usually smaller, and in an alloy it also counts how the atoms share the space.", "Our own script averages the atoms' charges, and gives any maximum of the density on a bond between two like atoms of a non-metal or metalloid to those atoms.", "The values leave out spin–orbit coupling.", "The remaining notes are on the crystal's structure and ground state.", "Nearly all the compounds of At from which the hull is built are copies of like elements' compounds, so a missing competing phase is likelier than usual.", "Spin–orbit coupling, left out unless a result names it, is strong in At. In our r²SCAN tests it raised four astatides' formation energies by 0.2 eV per At atom, lowered KAtF₄'s by as much, and narrowed the astatides' gaps by up to 0.9 eV.", "The gap in r²SCAN+rVV10 is typically 20 to 30% too narrow, by our tests.", "With spin–orbit coupling a gap in r²SCAN+rVV10 is usually too narrow, so it needn't be nearer the real one than the gap without."], "values": {"mean_charges_e": {"Cs": 0.8, "At": -0.4}, "charges_of_unlike_sites_e": {"At1": -0.57, "At2": -0.23}, "mean_basin_volumes_Å3": {"Cs": 40.6, "At": 57.7}}, "structure": {"cell": {"a": 5.148, "c": 25.026}, "sites": [["Cs", "4e", 0, 0, 0.1415], ["At", "4e", 0, 0, 0.3031], ["At", "4e", 0, 0, 0.4386]], "relaxed_in": "r²SCAN+rVV10", "starting_structure": "a guess, made by putting other elements into another crystal's structure, with its cell estimated from like compounds, by learned potentials and a fit to DFT's volumes"}, "ground_state": {"method": "r²SCAN+rVV10", "program": "our DFT code", "energy_above_hull_meV_per_atom": 33, "magnetic_order": "none"}, "notes_on_the_results": {"notes": ["The basins leave out 6% of the cell, where the density is under 0.001 electrons per bohr³.", "The remaining notes are on the crystal's structure and ground state.", "The crystal's relaxation began in space group P-1 with 6 atoms in the primitive cell, and ended within 0.03 Å of the higher symmetry of space group I4/mmm."]}, "run_times": {"this_property": ["Our DFT code, r²SCAN+rVV10 single point with Bader charges (6 atoms, 147 k-points): 23 s on 16 vCPUs (Intel Xeon)."]}}